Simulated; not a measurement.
{"subject": "Diffusion of S along the coincidence interface of Ru(0001) with Ti-terminated TiN(111)", "series": ["Solutes and the host's own atoms diffusing along the coincidence interface of Ru(0001) with Ti-terminated TiN(111), in which the moving element changes", "Diffusion of S along interfaces of Ru (hcp), in which the liner or cap changes"], "method": "Plane-wave PAW r²SCAN, at a cutoff of 510 eV, with no spin–orbit coupling, zero-point energy, tunnelling or entropy. The periodic cell has 187 sites and one defect, 10.8 Å from its images. Its size is fixed, as are the atoms at its second interface, 12.9 Å away through the Ru and 9.5 Å on the other side. The perfect crystal's cell has 96 sites, and meshes that are about as dense. A learned potential proposed the defect's forms and the hops between them, some of several atoms at once, from 4.5 Å into the Ru, where heights are negative, to 1.0 Å beyond the interface. The guest wasn't tried on the sites of the TiN or inside that, where it may lie lower. An optimiser of ours then relaxed on r²SCAN's forces the forms that might be lowest, and the forms and saddles of the lowest routes, aiming at 0.03 eV/Å, on 4 k-points and with a Gaussian smearing of 0.25 eV. Those runs had no spin. It passed by those of the host's hops that the potential, corrected by the case's DFT results, put about 0.3 eV or more under their route's top. Hops in which atoms pass from site to site in a ring round the cell were left out. Each relaxed hop was traced from end to end, in steps that move no atom by more than about 1 Å, so a short one may have no points but its ends and its top. No frequencies were calculated. Each energy is a single point on 25 k-points, with a search for lower electronic states, extrapolated from a smearing of 0.15 eV. There the program solves a few k-points and interpolates to the rest, and the search's trials take a coarser mesh. The other methods are such single points on r²SCAN's deciding structures, on 25 k-points, scaled to their own volume of Ru: PBEsol (480 eV, lengths × 0.9954) and RPBE (480 eV, lengths × 1.0116). Lengths, charges and moments are r²SCAN's. A route is a chain of hops that carries S on without end, at least partly along the named direction, and its migration barrier is its highest point over that defect's lowest form. A guest and its vacancy or extra atom travel together, within about half the cell's width, so routes on which they part are left out. Each activation energy counts from the lowest state in its own cell, so where the interface binds the mover it can have a higher one than the crystal and still carry more. An activation energy adds the cost of forming that defect from the lowest state of S in the same cell, with the host's atoms taken from or given to the perfect crystal.", "known_errors": "In random cases without a gap, a second search, twice as hard and on another potential, changed the easiest direction's value by 0.03 eV on average (2% of the mean value), and by over 0.1 eV in 4 of 32, and the other direction's by 0.02 eV on average (1% of the mean value), and by over 0.1 eV in 3 of 32. In tests, mostly of metals' grain boundaries, a new search in a cell of about twice the area changed the easiest direction's value by 0.15 eV on average (8% of the mean value), and by over 0.1 eV in 7 of 12, and the other direction's by 0.13 eV on average (6% of the mean value), and by over 0.1 eV in 3 of 11. One ordered boundary or interface at 0 K isn't a real one, which is more disordered and has many routes.", "lab_check": "This sort missed its lab check, of activation energies along wires' interfaces. Differences between liners or caps were off by 0.39 eV, or 128% of their measured size. Real liners and caps are often amorphous, and ours are crystals.", "clean_interface": {"method": "r²SCAN", "surface_cells_of_wire_and_partner": [16, 13], "angle_between_their_shortest_lattice_vectors_deg": 13.9, "wire_strain_percent": 0, "partner_principal_strains_percent": [0.3, 0.3], "wire_thickness_A": 12.9, "partner_thickness_A": 9.5, "wire_atoms_in_a_full_layer": 16, "wire_atoms_added_at_the_interface": 0, "wires_outer_layers": [{"atoms": 16, "spacing_from_the_partners_first_layer_A": 2.24}], "pairs_across_the_interface": {"Ru-N": {"shortest_A": 3.45}, "Ru-Ti": {"shortest_A": 2.41, "within_3.67_A": {"pairs_per_nm2": 53.3, "mean_A": 2.99}}}, "work_of_separation_J_m2": 5.19, "work_of_parting_one_layer_within_the_wire_J_m2": 4.95, "found_by": "learned potentials' searches over translations and the number of the wire's atoms, with the lowest forms relaxed in r²SCAN. The orientation and termination were chosen, and the interface was kept sharp."}, "in_the_perfect_crystal": [{"defect": "S on a site", "searched": {"PET-MAD": {"starts": 5, "forms": 1}, "r²SCAN": {"forms": 1}}, "forms": [{"form": "A", "S": {"neighbours_A": {"Ru": [2.36, 2.36, 2.52, 2.52, 2.56, 2.56, 2.81, 2.81, 2.95]}, "next_atom_beyond_those_A": 2.99, "Voronoi_volume_A3": 13.7, "from_the_nearest_Ru_site_A": 0.48, "Bader_charge_e": -0.56}, "over_the_lowest_form_eV": {"r²SCAN": 0.0}}], "lowest_form_over_the_lowest_state_of_S_here_eV": {"r²SCAN": 0.0, "PBEsol": 0.0, "RPBE": 0.0}}, {"defect": "S in place of Ru, with one Ru vacancy", "searched": {"PET-MAD": {"starts": 40, "forms": 14, "paths": 136}, "r²SCAN": {"forms": 2, "paths": 1, "further_tops_looked_at": 6}}, "forms": [{"form": "A", "S": {"neighbours_A": {"Ru": [2.31, 2.31, 2.31, 2.31]}, "next_atom_beyond_those_A": 3.04, "Voronoi_volume_A3": 16.5, "from_the_nearest_Ru_site_A": 1.32, "Bader_charge_e": -0.5}, "emptiest_Ru_site_before_it_was_emptied": {"neighbours_A": {"Ru": [2.64, 2.64, 2.64, 2.64, 2.64, 2.64, 2.7, 2.7, 2.7, 2.7, 2.7, 2.7]}, "next_atom_beyond_those_A": 3.78, "Voronoi_volume_A3": 13.5}, "nearest_atom_to_that_site_now_A": 1.32, "S_to_that_A": 1.32, "over_the_lowest_form_eV": {"r²SCAN": 0.0}}, {"form": "B", "S": {"neighbours_A": {"Ru": [2.24, 2.27, 2.27, 2.59, 2.89, 2.89, 2.9, 2.9]}, "next_atom_beyond_those_A": 3.5, "Voronoi_volume_A3": 16.3, "from_the_nearest_Ru_site_A": 1.36, "Bader_charge_e": -0.49}, "emptiest_Ru_site_before_it_was_emptied": {"neighbours_A": {"Ru": [2.64, 2.64, 2.64, 2.64, 2.64, 2.64, 2.7, 2.7, 2.7, 2.7, 2.7, 2.7]}, "next_atom_beyond_those_A": 3.78, "Voronoi_volume_A3": 13.5}, "nearest_atom_to_that_site_now_A": 1.36, "S_to_that_A": 1.36, "over_the_lowest_form_eV": {"r²SCAN": 0.03}}], "lowest_form_over_the_lowest_state_of_S_here_eV": {"r²SCAN": 1.75, "PBEsol": 2.05, "RPBE": 1.69}, "main_hops": [{"hop": 1, "between_forms": ["A", "B"], "atoms_that_move_A": [["Ru", 2.58], ["S", 1.38]], "S_at_the_top": {"neighbours_A": {"Ru": [2.24, 2.34, 2.37, 2.37, 2.38]}, "next_atom_beyond_those_A": 2.7, "Voronoi_volume_A3": 12.3, "Bader_charge_e": -0.58}, "top_over_its_two_ends_eV": {"r²SCAN": [1.63, 1.6]}, "top_over_the_lowest_form_eV": {"r²SCAN": 1.63}}], "lowest_route_in_any_direction": {"hops_in_a_repeat": 4, "repeat_A": 4.26, "highest_hop": 1, "migration_barrier_eV": {"r²SCAN": 1.63, "PBEsol": 1.6, "RPBE": 1.5}}}, {"defect": "S as an interstitial, or on a site beside an interstitial Ru atom", "searched": {"PET-MAD": {"starts": 57, "forms": 5, "paths": 52}, "r²SCAN": {"forms": 2, "paths": 1}}, "forms": [{"form": "A", "S": {"neighbours_A": {"Ru": [2.12, 2.12, 2.12, 2.13, 2.13, 2.13]}, "next_atom_beyond_those_A": 3.34, "Voronoi_volume_A3": 9.6, "from_the_nearest_Ru_site_A": 1.89, "Bader_charge_e": -0.52}, "over_the_lowest_form_eV": {"r²SCAN": 0.0}}, {"form": "B", "S": {"neighbours_A": {"Ru": [2.03, 2.06, 2.07, 2.07]}, "next_atom_beyond_those_A": 2.79, "Voronoi_volume_A3": 11.5, "from_the_nearest_Ru_site_A": 1.49, "Bader_charge_e": -0.34}, "over_the_lowest_form_eV": {"r²SCAN": 0.59}}], "lowest_form_over_the_lowest_state_of_S_here_eV": {"r²SCAN": 2.09, "PBEsol": 2.24, "RPBE": 1.9}, "main_hops": [{"hop": 1, "between_forms": ["A", "B"], "atoms_that_move_A": [["S", 1.62]], "S_at_the_top": {"neighbours_A": {"Ru": [2.02, 2.02, 2.03]}, "next_atom_beyond_those_A": 2.31, "Voronoi_volume_A3": 10.7, "Bader_charge_e": -0.45}, "top_over_its_two_ends_eV": {"r²SCAN": [0.9, 0.31]}, "top_over_the_lowest_form_eV": {"r²SCAN": 0.9}}], "lowest_route_in_any_direction": {"hops_in_a_repeat": 2, "repeat_A": 2.7, "highest_hop": 1, "migration_barrier_eV": {"r²SCAN": 0.9, "PBEsol": 0.99, "RPBE": 0.85}}}], "at_the_interface": [{"defect": "S on a site", "searched": {"PET-MAD": {"starts": 28, "forms": 16}, "r²SCAN": {"forms": 3}}, "forms": [{"form": "A", "S": {"height_A": -1.52, "neighbours_A": {"Ru": [2.31, 2.35, 2.42, 2.56, 2.66, 2.73, 2.79, 2.95, 2.98], "Ti": [2.4]}, "next_atom_beyond_those_A": 3.43, "Voronoi_volume_A3": 13.2, "from_the_nearest_Ru_site_A": 0.44, "Bader_charge_e": -0.75}, "over_the_lowest_form_eV": {"r²SCAN": 0.0}}], "lowest_form_over_the_lowest_state_of_S_here_eV": {"r²SCAN": 0.0, "PBEsol": 0.0, "RPBE": 0.0}}, {"defect": "S in place of Ru, with one Ru vacancy", "searched": {"PET-MAD": {"starts": 292, "forms": 286, "paths": 548}, "r²SCAN": {"forms": 19, "paths": 14, "further_tops_looked_at": 22}}, "forms": [{"form": "A", "S": {"height_A": -0.89, "neighbours_A": {"Ru": [2.34, 2.36, 2.45], "Ti": [2.4, 2.42]}, "next_atom_beyond_those_A": 3.14, "Voronoi_volume_A3": 16.1, "from_the_nearest_Ru_site_A": 1.17, "Bader_charge_e": -0.96}, "emptiest_Ru_site_before_it_was_emptied": {"height_A": -1.21, "neighbours_A": {"Ti": [2.41], "Ru": [2.59, 2.59, 2.63, 2.67, 2.67, 2.68, 2.68, 2.69, 2.75]}, "next_atom_beyond_those_A": 3.48, "Voronoi_volume_A3": 14.1}, "nearest_atom_to_that_site_now_A": 1.59, "S_to_that_A": 1.59, "over_the_lowest_form_eV": {"r²SCAN": 0.0}}, {"form": "B", "S": {"height_A": -0.74, "neighbours_A": {"Ru": [2.34, 2.47, 2.56], "Ti": [2.44, 2.45, 2.65]}, "next_atom_beyond_those_A": 3.03, "Voronoi_volume_A3": 16.8, "from_the_nearest_Ru_site_A": 1.37, "Bader_charge_e": -0.99}, "emptiest_Ru_site_before_it_was_emptied": {"height_A": -1.08, "neighbours_A": {"Ru": [2.64, 2.65, 2.68, 2.68, 2.7, 2.7, 2.72, 2.74, 2.8], "Ti": [2.68, 2.7, 3.03]}, "next_atom_beyond_those_A": 3.63, "Voronoi_volume_A3": 14.2}, "nearest_atom_to_that_site_now_A": 1.46, "S_to_that_A": 1.46, "over_the_lowest_form_eV": {"r²SCAN": 1.02}}, {"form": "C", "S": {"height_A": -0.92, "neighbours_A": {"Ru": [2.32, 2.33, 2.47], "Ti": [2.39, 2.49]}, "next_atom_beyond_those_A": 3.04, "Voronoi_volume_A3": 15.4, "from_the_nearest_Ru_site_A": 0.61, "Bader_charge_e": -0.94}, "emptiest_Ru_site_before_it_was_emptied": {"height_A": -1.11, "neighbours_A": {"Ti": [2.45, 3.07, 3.12], "Ru": [2.62, 2.66, 2.67, 2.67, 2.69, 2.7, 2.72, 2.74, 2.79]}, "next_atom_beyond_those_A": 3.69, "Voronoi_volume_A3": 14.2}, "nearest_atom_to_that_site_now_A": 2.23, "S_to_that_A": 2.23, "over_the_lowest_form_eV": {"r²SCAN": 1.05}}, {"form": "D", "S": {"height_A": -0.76, "neighbours_A": {"Ru": [2.4, 2.52, 2.58], "Ti": [2.45, 2.51, 2.61]}, "next_atom_beyond_those_A": 3.06, "Voronoi_volume_A3": 17.0, "from_the_nearest_Ru_site_A": 1.07, "Bader_charge_e": -1.0}, "emptiest_Ru_site_before_it_was_emptied": {"height_A": -1.08, "neighbours_A": {"Ru": [2.64, 2.65, 2.68, 2.68, 2.7, 2.7, 2.72, 2.74, 2.8], "Ti": [2.68, 2.7, 3.03]}, "next_atom_beyond_those_A": 3.63, "Voronoi_volume_A3": 14.2}, "nearest_atom_to_that_site_now_A": 1.7, "S_to_that_A": 1.7, "over_the_lowest_form_eV": {"r²SCAN": 1.35}}, {"form": "E", "S": {"height_A": -1.02, "neighbours_A": {"Ti": [2.39, 2.81], "Ru": [2.41, 2.45, 2.56, 2.69]}, "next_atom_beyond_those_A": 3.05, "Voronoi_volume_A3": 15.8, "from_the_nearest_Ru_site_A": 0.47, "Bader_charge_e": -0.93}, "emptiest_Ru_site_before_it_was_emptied": {"height_A": -1.11, "neighbours_A": {"Ti": [2.54, 2.89], "Ru": [2.63, 2.64, 2.64, 2.64, 2.66, 2.69, 2.73, 2.75, 2.8]}, "next_atom_beyond_those_A": 3.24, "Voronoi_volume_A3": 14.2}, "nearest_atom_to_that_site_now_A": 2.33, "S_to_that_A": 2.33, "over_the_lowest_form_eV": {"r²SCAN": 1.72}}], "lowest_form_over_the_lowest_state_of_S_here_eV": {"r²SCAN": 0.78, "PBEsol": 1.05, "RPBE": 0.76}, "main_hops": [{"hop": 1, "between_forms": ["one that isn't listed", "B"], "atoms_that_move_A": [["Ru", 2.84]], "Ru_at_the_top": {"height_A": -1.03, "neighbours_A": {"S": [2.28], "Ti": [2.51, 2.91, 2.93], "Ru": [2.59, 2.72, 2.82, 2.9]}, "next_atom_beyond_those_A": 3.13, "Voronoi_volume_A3": 17.8, "Bader_charge_e": -0.44}, "top_over_the_lowest_form_eV": {"r²SCAN": 2.72}}, {"hop": 2, "between_forms": ["E", "B"], "atoms_that_move_A": [["Ru", 2.56], ["S", 1.35]], "S_at_the_top": {"height_A": -0.71, "neighbours_A": {"Ru": [2.36, 2.48, 2.6, 2.74, 2.78], "Ti": [2.46, 2.56, 2.6]}, "next_atom_beyond_those_A": 3.07, "Voronoi_volume_A3": 14.1, "Bader_charge_e": -1.02}, "top_over_its_two_ends_eV": {"r²SCAN": [1.03, 1.72]}, "top_over_the_lowest_form_eV": {"r²SCAN": 2.75}}, {"hop": 3, "between_forms": ["one that isn't listed", "one that isn't listed"], "atoms_that_move_A": [["Ru", 2.85]], "Ru_at_the_top": {"height_A": -0.98, "neighbours_A": {"S": [2.28], "Ti": [2.43, 2.72], "Ru": [2.57, 2.67, 2.82, 2.94]}, "next_atom_beyond_those_A": 3.24, "Voronoi_volume_A3": 17.4, "Bader_charge_e": -0.5}, "top_over_the_lowest_form_eV": {"r²SCAN": 2.77}}, {"hop": 4, "between_forms": ["C", "D"], "atoms_that_move_A": [["Ru", 2.95], ["S", 0.81]], "S_at_the_top": {"height_A": -0.86, "neighbours_A": {"Ru": [2.31, 2.33, 2.34, 2.68, 2.85, 2.89], "Ti": [2.4, 2.59]}, "next_atom_beyond_those_A": 2.93, "Voronoi_volume_A3": 13.4, "Bader_charge_e": -0.89}, "top_over_its_two_ends_eV": {"r²SCAN": [1.72, 1.43]}, "top_over_the_lowest_form_eV": {"r²SCAN": 2.78}}], "lowest_route_along_[2-1-10]": {"hops_in_a_repeat": 19, "repeat_A": {"[2-1-10]": 5.41, "[01-10]": 9.37}, "highest_hop": 4, "migration_barrier_eV": {"r²SCAN": 2.78, "PBEsol": 2.8, "RPBE": 2.58}}, "lowest_route_along_[01-10]": {"hops_in_a_repeat": 19, "repeat_A": {"[2-1-10]": 5.41, "[01-10]": 9.37}, "highest_hop": 4, "migration_barrier_eV": {"r²SCAN": 2.78, "PBEsol": 2.8, "RPBE": 2.58}}}, {"defect": "S as an interstitial, or on a site beside an interstitial Ru atom", "searched": {"PET-MAD": {"starts": 227, "forms": 71, "paths": 411}, "r²SCAN": {"forms": 12, "paths": 10, "further_tops_looked_at": 6}}, "forms": [{"form": "A", "S": {"height_A": -0.19, "neighbours_A": {"Ru": [2.1, 2.12, 2.17], "Ti": [2.23, 2.34, 2.39], "N": [2.66]}, "next_atom_beyond_those_A": 3.13, "Voronoi_volume_A3": 11.2, "from_the_nearest_Ru_site_A": 1.67, "Bader_charge_e": -1.0}, "over_the_lowest_form_eV": {"r²SCAN": 0.0}}, {"form": "B", "S": {"height_A": -0.22, "neighbours_A": {"Ru": [2.07, 2.12, 2.12], "Ti": [2.22, 2.38, 2.41]}, "next_atom_beyond_those_A": 3.01, "Voronoi_volume_A3": 10.7, "from_the_nearest_Ru_site_A": 1.62, "Bader_charge_e": -0.99}, "over_the_lowest_form_eV": {"r²SCAN": 0.05}}, {"form": "C", "S": {"height_A": -0.13, "neighbours_A": {"Ru": [2.14, 2.14, 2.14], "Ti": [2.3, 2.3, 2.3]}, "next_atom_beyond_those_A": 3.01, "Voronoi_volume_A3": 11.3, "from_the_nearest_Ru_site_A": 1.88, "Bader_charge_e": -0.97}, "over_the_lowest_form_eV": {"r²SCAN": 0.09}}, {"form": "D", "S": {"height_A": -0.3, "neighbours_A": {"Ru": [2.03, 2.12, 2.19], "Ti": [2.16]}, "next_atom_beyond_those_A": 2.48, "Voronoi_volume_A3": 11.1, "from_the_nearest_Ru_site_A": 1.28, "Bader_charge_e": -0.95}, "over_the_lowest_form_eV": {"r²SCAN": 0.92}}], "lowest_form_over_the_lowest_state_of_S_here_eV": {"r²SCAN": 1.24, "PBEsol": 1.18, "RPBE": 1.01}, "main_hops": [{"hop": 1, "between_forms": ["one that isn't listed", "one that isn't listed"], "atoms_that_move_A": [["S", 2.72], ["Ru", 0.95]], "S_at_the_top": {"height_A": -1.49, "neighbours_A": {"Ru": [2.05, 2.09, 2.12, 2.25]}, "next_atom_beyond_those_A": 2.63, "Voronoi_volume_A3": 11.8, "Bader_charge_e": -0.52}, "top_over_the_lowest_form_eV": {"r²SCAN": 1.69}}, {"hop": 2, "between_forms": ["B", "D"], "atoms_that_move_A": [["S", 2.89]], "S_at_the_top": {"height_A": -0.07, "neighbours_A": {"Ru": [2.04, 2.13, 2.34], "Ti": [2.14, 2.29, 2.38], "N": [2.59]}, "next_atom_beyond_those_A": 2.96, "Voronoi_volume_A3": 10.7, "Bader_charge_e": -1.05}, "top_over_its_two_ends_eV": {"r²SCAN": [1.72, 0.85]}, "top_over_the_lowest_form_eV": {"r²SCAN": 1.77}}], "lowest_route_along_[2-1-10]": {"hops_in_a_repeat": 12, "repeat_A": {"[2-1-10]": 5.41, "[01-10]": 9.37}, "highest_hop": 2, "migration_barrier_eV": {"r²SCAN": 1.77, "PBEsol": 1.75, "RPBE": 1.64}}, "lowest_route_along_[01-10]": {"hops_in_a_repeat": 12, "repeat_A": {"[2-1-10]": 5.41, "[01-10]": 9.37}, "highest_hop": 2, "migration_barrier_eV": {"r²SCAN": 1.77, "PBEsol": 1.75, "RPBE": 1.64}}}], "result": {"in the perfect crystal": {"carried_in_r²SCAN_by": "S as an interstitial, or on a site beside an interstitial Ru atom", "activation_energy_eV": {"r²SCAN": 2.99, "PBEsol": 3.23, "RPBE": 2.76}}, "along [2-1-10]": {"carried_in_r²SCAN_by": "S as an interstitial, or on a site beside an interstitial Ru atom", "activation_energy_eV": {"r²SCAN": 3.02, "PBEsol": 2.93, "RPBE": 2.64}}, "along [01-10]": {"carried_in_r²SCAN_by": "S as an interstitial, or on a site beside an interstitial Ru atom", "activation_energy_eV": {"r²SCAN": 3.02, "PBEsol": 2.93, "RPBE": 2.64}}, "segregation_energy_eV_negative_if_bound": {"r²SCAN": -1.88, "PBEsol": -1.88, "RPBE": -1.72}, "easiest_top_over_the_lowest_state_in_the_perfect_crystal_eV": {"r²SCAN": 1.14, "PBEsol": 1.05, "RPBE": 0.92}, "easiest_direction_less_the_perfect_crystal_eV": {"r²SCAN": 0.03, "PBEsol": -0.3, "RPBE": -0.11}, "agreement": "In PBEsol and RPBE the activation energy is lower along the interface. In r²SCAN the difference is within 0.05 eV of zero. They span 0.33 eV, or 110% of the largest.", "with_the_segregation_energy_counted": {"about": "That difference plus the segregation energy is the change in the activation energy of the flux of S, while it's dilute and in equilibrium with the perfect crystal. A strongly bound one soon fills its sites, and then gains less.", "easiest_direction_less_the_perfect_crystal_eV": {"r²SCAN": -1.85, "PBEsol": -2.18, "RPBE": -1.83}, "agreement": "The methods agree on the sign. In r²SCAN, PBEsol and RPBE that flux has a lower activation energy along the interface. They span 0.35 eV, or 16% of the largest."}, "log10_rates": {"about": "The common logarithm of (kT/h) exp(−E/kT), per second, with that activation energy as E. The prefactor is assumed, and entropies and correlation are left out, so it may be off by a few powers of ten.", "at_100_C": {"easiest direction": {"r²SCAN": -27.9, "PBEsol": -26.7, "RPBE": -22.8, "spread": 5.1}, "perfect crystal": {"r²SCAN": -27.5, "PBEsol": -30.7, "RPBE": -24.4, "spread": 6.3}}, "at_400_C": {"easiest direction": {"r²SCAN": -9.5, "PBEsol": -8.8, "RPBE": -6.6, "spread": 2.9}, "perfect crystal": {"r²SCAN": -9.2, "PBEsol": -11.0, "RPBE": -7.5, "spread": 3.5}}}}, "structures": {"of": "S as an interstitial, or on a site beside an interstitial Ru atom, at the interface, relaxed in r²SCAN", "cell_A": [[10.8172, 0.0, 0.0], [-5.4086, 9.368, 0.0], [5.4086, -3.1227, 22.3658]], "interface_at_z_A": 11.18, "symbols": "N N N N N N N N N N N N N Ti Ti Ti Ti Ti Ti Ti Ti Ti Ti Ti Ti Ti Ru Ru Ru Ru Ru Ru Ru Ru Ru Ru Ru Ru Ru Ru Ru Ru Ti Ti Ti Ti Ti Ti Ti Ti Ti Ti Ti Ti Ti N N N N N N N N N N N N N Ti Ti Ti Ti Ti Ti Ti Ti Ti Ti Ti Ti Ti N N N N N N N N N N N N N Ti Ti Ti Ti Ti Ti Ti Ti Ti Ti Ti Ti Ti Ru Ru Ru Ru Ru Ru Ru Ru Ru Ru Ru Ru Ru Ru Ru Ru Ru Ru Ru Ru Ru Ru Ru Ru Ru Ru Ru Ru Ru Ru Ru Ru Ru Ru Ru Ru Ru Ru Ru Ru Ru Ru Ru Ru Ru Ru Ru Ru Ru Ru Ru Ru Ru Ru Ru Ru Ru Ru Ru Ru Ru Ru Ru Ru Ru Ru Ru Ru Ru Ru Ru Ru Ru Ru Ru Ru Ru Ru Ru Ru S", "lowest_form_A": [[9.99, 3.34, 18.35], [12.06, 1.21, 18.32], [2.09, 4.08, 18.36], [14.12, -0.96, 18.36], [4.12, 1.94, 18.35], [5.0, 4.84, 18.37], [0.02, 6.22, 18.4], [6.19, -0.24, 18.4], [7.04, 2.65, 18.37], [7.91, 5.51, 18.37], [8.33, -2.35, 18.4], [9.15, 0.51, 18.36], [11.24, -1.65, 18.35], [8.7, 2.21, 19.55], [10.82, 0.04, 19.5], [11.66, 2.86, 19.5], [12.87, -2.19, 19.55], [2.87, 0.72, 19.5], [3.78, 3.61, 19.55], [9.57, 5.0, 19.54], [4.91, -1.5, 19.53], [5.77, 1.47, 19.54], [6.65, 4.33, 19.54], [1.76, 5.74, 19.53], [7.88, -0.61, 19.53], [4.61, 6.52, 19.54], [1.18, 5.91, 21.86], [5.34, -1.08, 21.86], [3.97, 1.2, 21.75], [2.53, 3.52, 21.76], [3.86, 5.81, 21.76], [8.02, -1.2, 21.86], [6.76, 1.18, 21.76], [5.32, 3.51, 21.74], [6.6, 5.89, 21.74], [10.68, -1.15, 21.75], [9.41, 1.17, 21.76], [8.02, 3.59, 21.74], [9.32, 6.0, 21.76], [13.42, -1.06, 21.76], [12.06, 1.21, 21.77], [10.7, 3.58, 21.75], [7.51, 7.2, 12.42], [9.5, 5.05, 12.29], [5.0, -1.42, 12.33], [0.71, 2.92, 12.32], [1.62, 5.79, 12.32], [7.85, -0.73, 12.33], [2.94, 0.8, 12.38], [3.7, 3.65, 12.3], [4.55, 6.45, 12.3], [10.7, -0.02, 12.54], [5.82, 1.49, 12.28], [6.62, 4.34, 12.29], [8.66, 2.16, 12.29], [-1.66, 6.73, 13.51], [0.38, 4.58, 13.48], [1.22, 7.45, 13.51], [2.44, 2.45, 13.47], [3.29, 5.32, 13.49], [9.5, -1.24, 13.54], [4.56, 0.26, 13.5], [5.37, 3.16, 13.47], [6.23, 6.01, 13.49], [12.46, -0.47, 13.64], [7.43, 0.96, 13.49], [8.28, 3.84, 13.47], [10.34, 1.7, 13.5], [7.9, 5.52, 14.69], [9.95, 3.36, 14.68], [-0.02, 6.25, 14.68], [12.05, 1.23, 14.7], [2.06, 4.1, 14.67], [2.88, 6.98, 14.69], [3.31, -0.96, 14.71], [4.14, 1.95, 14.69], [4.97, 4.83, 14.68], [11.2, -1.69, 14.73], [6.2, -0.23, 14.69], [7.03, 2.65, 14.68], [9.09, 0.5, 14.72], [9.55, 5.05, 15.94], [11.63, 2.9, 15.92], [1.64, 5.77, 15.94], [2.9, 0.74, 15.93], [3.72, 3.63, 15.92], [4.56, 6.49, 15.94], [4.98, -1.44, 15.94], [5.8, 1.46, 15.93], [6.64, 4.33, 15.93], [12.89, -2.16, 15.94], [7.87, -0.72, 15.95], [8.7, 2.17, 15.93], [10.79, 0.01, 15.94], [8.31, 3.83, 17.16], [10.38, 1.68, 17.17], [0.41, 4.57, 17.18], [12.48, -0.47, 17.17], [2.48, 2.42, 17.17], [3.32, 5.3, 17.17], [9.15, 6.72, 17.18], [4.56, 0.25, 17.18], [5.38, 3.14, 17.16], [6.24, 6.02, 17.17], [6.64, -1.91, 17.2], [7.46, 0.97, 17.17], [9.55, -1.19, 17.19], [10.7, 0.44, 1.58], [9.37, 2.78, 1.54], [8.02, 5.1, 1.51], [6.65, 7.45, 1.54], [2.6, 0.4, 1.58], [1.28, 2.78, 1.58], [-0.07, 5.11, 1.52], [-1.44, 7.42, 1.52], [5.29, 0.4, 1.52], [3.96, 2.76, 1.54], [2.63, 5.13, 1.51], [1.25, 7.45, 1.49], [7.99, 0.44, 1.52], [6.65, 2.76, 1.51], [5.31, 5.12, 1.51], [3.95, 7.48, 1.52], [9.36, -0.35, 3.64], [8.02, 1.99, 3.63], [6.68, 4.32, 3.62], [5.31, 6.66, 3.63], [1.26, -0.36, 3.64], [-0.09, 2.0, 3.65], [-1.43, 4.34, 3.63], [-2.79, 6.66, 3.62], [3.98, -0.37, 3.63], [2.64, 1.98, 3.65], [1.28, 4.35, 3.63], [-0.07, 6.66, 3.63], [6.68, -0.36, 3.62], [5.33, 1.98, 3.62], [3.98, 4.33, 3.62], [2.61, 6.67, 3.63], [8.04, 0.44, 5.8], [6.69, 2.77, 5.79], [5.34, 5.09, 5.79], [3.97, 7.45, 5.76], [10.74, 0.43, 5.77], [9.39, 2.78, 5.8], [8.03, 5.1, 5.79], [6.68, 7.43, 5.77], [2.64, 0.41, 5.76], [1.28, 2.78, 5.74], [-0.07, 5.11, 5.79], [-1.43, 7.43, 5.75], [5.36, 0.43, 5.78], [4.02, 2.77, 5.78], [2.64, 5.11, 5.79], [1.28, 7.45, 5.8], [9.4, -0.36, 7.89], [8.07, 2.0, 7.92], [6.7, 4.31, 7.93], [5.3, 6.64, 7.86], [12.09, -0.38, 7.84], [10.76, 2.01, 7.86], [9.4, 4.34, 7.91], [8.05, 6.65, 7.86], [4.05, -0.4, 7.81], [2.66, 2.02, 7.79], [1.3, 4.33, 7.89], [-0.07, 6.67, 7.91], [6.72, -0.35, 7.92], [5.38, 1.97, 7.91], [4.0, 4.3, 7.9], [2.64, 6.66, 7.91], [8.08, 0.43, 10.07], [6.75, 2.76, 10.06], [5.31, 5.05, 10.08], [3.92, 7.48, 10.05], [10.62, 0.55, 9.93], [9.5, 2.85, 10.06], [8.05, 5.11, 10.1], [6.66, 7.21, 9.89], [2.88, 0.53, 9.74], [1.38, 2.77, 9.95], [0.0, 5.14, 10.05], [-1.43, 7.43, 10.03], [5.38, 0.33, 10.08], [4.05, 2.7, 10.08], [2.66, 5.09, 10.06], [1.3, 7.44, 10.04], [12.27, -0.36, 11.0]], "top_of_the_easiest_route_A": [[9.99, 3.34, 18.35], [12.06, 1.21, 18.32], [2.09, 4.08, 18.36], [14.12, -0.96, 18.36], [4.12, 1.94, 18.35], [5.0, 4.84, 18.37], [0.02, 6.22, 18.4], [6.19, -0.24, 18.4], [7.04, 2.65, 18.37], [7.91, 5.51, 18.37], [8.33, -2.35, 18.4], [9.15, 0.51, 18.36], [11.24, -1.65, 18.35], [8.7, 2.21, 19.55], [10.82, 0.04, 19.5], [11.66, 2.86, 19.5], [12.87, -2.19, 19.55], [2.87, 0.72, 19.5], [3.78, 3.61, 19.55], [9.57, 5.0, 19.54], [4.91, -1.5, 19.53], [5.77, 1.47, 19.54], [6.65, 4.33, 19.54], [1.76, 5.74, 19.53], [7.88, -0.61, 19.53], [4.61, 6.52, 19.54], [1.18, 5.91, 21.86], [5.34, -1.08, 21.86], [3.97, 1.2, 21.75], [2.53, 3.52, 21.76], [3.86, 5.81, 21.76], [8.02, -1.2, 21.86], [6.76, 1.18, 21.76], [5.32, 3.51, 21.74], [6.6, 5.89, 21.74], [10.68, -1.15, 21.75], [9.41, 1.17, 21.76], [8.02, 3.59, 21.74], [9.32, 6.0, 21.76], [13.42, -1.06, 21.76], [12.06, 1.21, 21.77], [10.7, 3.58, 21.75], [7.53, 7.24, 12.28], [9.51, 5.08, 12.28], [4.99, -1.41, 12.34], [0.73, 2.99, 12.31], [1.63, 5.83, 12.33], [7.87, -0.72, 12.36], [2.94, 0.85, 12.31], [3.7, 3.7, 12.3], [4.58, 6.49, 12.3], [10.82, -0.03, 12.31], [5.64, 1.55, 12.56], [6.62, 4.4, 12.33], [8.72, 2.23, 12.45], [-1.66, 6.76, 13.49], [0.38, 4.63, 13.5], [1.23, 7.49, 13.53], [2.44, 2.49, 13.46], [3.3, 5.36, 13.5], [9.56, -1.18, 13.48], [4.52, 0.24, 13.54], [5.36, 3.25, 13.54], [6.25, 6.06, 13.47], [12.49, -0.44, 13.44], [7.44, 0.98, 13.68], [8.28, 3.89, 13.51], [10.39, 1.69, 13.47], [7.91, 5.56, 14.68], [9.97, 3.4, 14.7], [-0.01, 6.27, 14.69], [12.04, 1.24, 14.65], [2.06, 4.13, 14.68], [2.9, 7.01, 14.69], [3.3, -0.92, 14.68], [4.1, 1.98, 14.72], [4.97, 4.86, 14.7], [11.23, -1.65, 14.67], [6.21, -0.22, 14.74], [7.04, 2.69, 14.75], [9.14, 0.5, 14.71], [9.56, 5.07, 15.94], [11.64, 2.91, 15.91], [1.65, 5.8, 15.94], [2.88, 0.74, 15.92], [3.72, 3.65, 15.94], [4.57, 6.53, 15.94], [4.97, -1.43, 15.95], [5.78, 1.47, 15.96], [6.64, 4.36, 15.94], [12.89, -2.14, 15.92], [7.89, -0.7, 15.96], [8.72, 2.19, 15.94], [10.81, 0.02, 15.91], [8.31, 3.85, 17.17], [10.39, 1.69, 17.16], [0.41, 4.58, 17.18], [12.48, -0.46, 17.16], [2.48, 2.43, 17.16], [3.32, 5.31, 17.18], [9.15, 6.73, 17.17], [4.56, 0.25, 17.19], [5.38, 3.15, 17.18], [6.25, 6.03, 17.16], [6.65, -1.91, 17.21], [7.46, 0.98, 17.18], [9.56, -1.18, 17.18], [10.7, 0.43, 1.57], [9.37, 2.76, 1.54], [8.02, 5.09, 1.51], [6.65, 7.43, 1.53], [2.6, 0.38, 1.57], [1.28, 2.76, 1.57], [-0.07, 5.09, 1.52], [-1.45, 7.41, 1.51], [5.29, 0.39, 1.52], [3.96, 2.74, 1.54], [2.62, 5.11, 1.52], [1.25, 7.43, 1.49], [7.98, 0.42, 1.52], [6.65, 2.75, 1.51], [5.31, 5.1, 1.51], [3.95, 7.46, 1.52], [9.36, -0.39, 3.63], [8.01, 1.96, 3.62], [6.67, 4.3, 3.62], [5.31, 6.63, 3.62], [1.26, -0.4, 3.65], [-0.1, 1.97, 3.65], [-1.44, 4.3, 3.63], [-2.8, 6.63, 3.62], [3.97, -0.41, 3.63], [2.62, 1.95, 3.65], [1.27, 4.31, 3.64], [-0.09, 6.63, 3.63], [6.66, -0.4, 3.62], [5.32, 1.94, 3.62], [3.97, 4.3, 3.62], [2.6, 6.64, 3.61], [8.02, 0.38, 5.76], [6.67, 2.72, 5.78], [5.32, 5.04, 5.78], [3.97, 7.36, 5.75], [10.76, 0.4, 5.72], [9.38, 2.74, 5.78], [8.03, 5.06, 5.78], [6.67, 7.38, 5.77], [2.64, 0.36, 5.76], [1.28, 2.72, 5.78], [-0.09, 5.05, 5.81], [-1.44, 7.38, 5.79], [5.32, 0.38, 5.77], [3.98, 2.71, 5.79], [2.63, 5.05, 5.8], [1.27, 7.37, 5.78], [9.49, -0.47, 7.73], [8.05, 1.95, 7.86], [6.69, 4.3, 7.88], [5.32, 6.58, 7.88], [12.09, -0.44, 7.83], [10.72, 1.93, 7.86], [9.36, 4.26, 7.92], [8.01, 6.61, 7.9], [4.0, -0.44, 7.89], [2.65, 1.9, 7.87], [1.28, 4.24, 7.91], [-0.08, 6.59, 7.92], [6.66, -0.47, 7.83], [5.34, 1.92, 7.89], [3.98, 4.24, 7.92], [2.62, 6.58, 7.91], [8.18, 0.08, 9.71], [6.6, 2.88, 9.97], [5.3, 5.04, 10.07], [3.96, 7.34, 10.05], [10.75, 0.35, 9.9], [9.48, 2.75, 10.11], [8.01, 5.09, 10.08], [6.58, 7.4, 10.04], [2.61, 0.27, 9.96], [1.3, 2.62, 9.98], [-0.04, 5.02, 10.04], [-1.42, 7.36, 10.05], [5.31, 0.27, 10.03], [3.98, 2.59, 10.09], [2.6, 4.99, 10.07], [1.25, 7.33, 10.06], [1.77, 10.55, 11.11]]}, "run_times": ["search for forms and paths on the learned potential PET-MAD, 31 runs (95 to 188 atoms): 2 to 3,958 s each on 8 vCPUs (AMD EPYC, Intel Xeon).", "search for forms and paths on the learned potential PET-MAD, 2 runs (186 to 188 atoms): 4,609 to 8,525 s each on 16 vCPUs (AMD EPYC, Intel Xeon).", "force constants on the learned potential PET-MAD, from which DFT's optimiser starts, 21 runs (186 to 188 atoms): 54 to 428 s each on 8 vCPUs (AMD EPYC, Intel Xeon).", "r²SCAN relaxations of forms, paths and saddles in the DFT code, 31 runs (186 to 188 atoms): 13 to 229 s each on one H100.", "r²SCAN single point, with a search for lower electronic states, in the DFT code, 16 runs (186 to 188 atoms): 75 to 122 s each on one H100.", "PBEsol stresses of the perfect crystal, for its lattice, in the DFT code (2 atoms): 13 s on 16 vCPUs (AMD EPYC).", "PBEsol single point, with a search for lower electronic states, in the DFT code, 7 runs (186 to 188 atoms): 41 to 52 s each on one H100.", "RPBE stresses of the perfect crystal, for its lattice, in the DFT code (2 atoms): 13 s on 16 vCPUs (AMD EPYC).", "RPBE single point, with a search for lower electronic states, in the DFT code, 7 runs (186 to 188 atoms): 44 to 51 s each on one H100.", "r²SCAN single point, with a search for lower electronic states, in the DFT code (187 atoms): 119 s on one H200.", "PBEsol single point, with a search for lower electronic states, in the DFT code (187 atoms): 71 s on one H200.", "RPBE single point, with a search for lower electronic states, in the DFT code (187 atoms): 74 s on one H200.", "r²SCAN relaxations of forms, paths and saddles in the DFT code, 9 runs (95 to 97 atoms): 242 to 1,230 s each on 8 vCPUs (AMD EPYC 9755, Intel Xeon).", "r²SCAN single point, with a search for lower electronic states, in the DFT code, 8 runs (95 to 97 atoms): 584 to 1,273 s each on 8 vCPUs (AMD EPYC, AMD EPYC 9755).", "PBEsol single point, with a search for lower electronic states, in the DFT code, 7 runs (95 to 97 atoms): 355 to 734 s each on 8 vCPUs (AMD EPYC, AMD EPYC 9755, Intel Xeon).", "RPBE single point, with a search for lower electronic states, in the DFT code, 7 runs (95 to 97 atoms): 338 to 757 s each on 8 vCPUs (AMD EPYC, AMD EPYC 9755, Intel Xeon, Intel Xeon 6975P-C)."]}